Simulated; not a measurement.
{"property": "segregation of a dopant, solute or vacancy to a planar fault", "host": "Ge", "host_structure": "diamond-cubic", "fault": "extrinsic stacking fault on (1 1 1)", "guest": "interstitial O, neutral", "series": ["Interstitials at the extrinsic stacking fault on (1 1 1) in diamond-cubic Ge"], "definition": "A segregation energy is that of the cell with the guest at a site, less that with it at the reference, 8.8 Å from the fault's middle. A negative one means that the fault binds the guest. The record is for this charge alone, which needn't be the stable one.", "method": "r²SCAN in VASP 6.6.1, with plane waves and PAW, in a fixed periodic cell of 168 sites, in which the faults lie 23 Å apart and the guest 13.9 Å from its images. The learned potential PET-MAD, which knows no charge, relaxed 16 starts, in the empty spheres and bonds near the fault and far from it. r²SCAN relaxed every atom from 4 starts, among them the potential's lowest forms, shaken and without symmetry. It took the PAW files Ge and O, and our own optimiser moved the atoms. Any Bader charges are critic2's, on VASP's grid, and any moments are within the PAW spheres. The plane waves had a cutoff of 500 eV, with Gaussian smearing of 0.01 eV, and energies are taken to zero width. The k-mesh was 2×2×1, shifted off Γ. Each final structure was run with and without spin, unless it had closed shells and a gap of over 0.4 eV, and the lower state kept. HSE06 and PBEsol repeated the main sites as single points on r²SCAN's structures, at 500 and 500 eV. The structures were scaled by 1.004 for PBEsol, which brings the pure host to that functional's own volume. HSE06 began from r²SCAN's spin, at the one k-point (¼, ¼, ¼) and with a coarser grid for the orbitals, and its energies add r²SCAN's change from those to its own mesh and grid. There is no spin–orbit coupling, and no vibration or temperature. Neighbours are listed out to 3.00 Å, or to 1.22 times the nearest one's distance if that is more. The clean fault's and the perfect crystal's values are from smaller cells, with their own meshes and cutoffs.", "known_errors": "No segregation energy has been checked against a measurement. Wider or longer cells moved ten guests' energies by 0.003 eV (3%) on average, and at most by 0.019. A search with about three times the starts, and harder shakes, changed one of 32 cases drawn at random by over 0.01 eV: an interstitial H, by 0.08. None of those guests had a lone pair. Any checks and tests that are quoted were made in another program, our DFT code, on like cells. On 33 cases in semiconductors, the two programs' segregation energies differed on average by 0.005 eV (2%) in r²SCAN and 0.004 (2%) in HSE06, and at most by 0.04 of 1.5 eV.", "segregation_energy_on_the_lowest_site_found_in_or_beside_the_fault_eV": {"r2SCAN": -0.078, "HSE06": -0.077, "PBEsol": -0.078}, "agreement": "The methods agree on the sign. They span 0.001, or 1% of their mean size.", "sites": [{"height_ang": 0.0, "segregation_energy_eV": {"r2SCAN": 0.079}, "r2SCAN": {"neighbours_ang": "2 Ge at 1.787, 1 Ge at 2.911, 1 Ge at 2.934", "bader_charge_e": -1.2, "gap_on_a_mesh_that_misses_the_band_edges_eV": 0.88}}, {"height_ang": -2.06, "segregation_energy_eV": {"r2SCAN": -0.056, "HSE06": -0.044, "PBEsol": -0.06}, "r2SCAN": {"neighbours_ang": "2 Ge at 1.789, 1 Ge at 2.875", "bader_charge_e": -1.2, "gap_on_a_mesh_that_misses_the_band_edges_eV": 0.91}}, {"height_ang": -3.29, "segregation_energy_eV": {"r2SCAN": -0.078, "HSE06": -0.077, "PBEsol": -0.078}, "r2SCAN": {"neighbours_ang": "2 Ge at 1.788, 2 Ge at 2.880", "bader_charge_e": -1.2, "gap_on_a_mesh_that_misses_the_band_edges_eV": 0.89}}, {"height_ang": -8.84, "role": "the reference", "stands_at_eV": 0.0, "r2SCAN": {"neighbours_ang": "2 Ge at 1.789, 1 Ge at 2.879", "bader_charge_e": -1.2, "gap_on_a_mesh_that_misses_the_band_edges_eV": 0.87}}], "relaxation_volume_at_the_reference_from_the_cell's_pressure_r2SCAN_ang3": 13.7, "clean_fault_r2SCAN": {"energy_mJ_per_m2": 71.8, "expansion_along_the_normal_ang": 0.043, "volume_for_each_site_ang3": 22.95}, "perfect_crystal_r2SCAN": {"space_group": "Fd-3m (227)", "unstrained_cell_to_which_the_indices_refer": {"a_ang": 5.68, "b_ang": 5.68, "c_ang": 5.68, "alpha": 90.0, "beta": 90.0, "gamma": 90.0}, "bulk_modulus_at_fixed_shape_and_sites_GPa": 73, "unstrained_gap_on_its_own_denser_mesh_eV": 0.37}, "structures_r2SCAN": {"about": "The atoms are those nearest the guest, in Å from it, with z along the fault's normal.", "cell_ang": [[12.049, -6.957, 0.0], [0.0, 13.913, 0.0], [0.0, 0.0, 22.998]], "at_a_height_of_-3.29_ang": ["O 0.000 0.000 0.000", "Ge 0.519 -0.286 -1.686", "Ge 0.519 -0.287 1.686", "Ge -1.522 0.893 2.275", "Ge -1.523 0.894 -2.275", "Ge 0.567 -2.687 -2.129", "Ge 0.567 -2.687 2.130", "Ge 2.621 0.874 -2.126", "Ge 2.620 0.873 2.128", "Ge -3.420 -0.293 -1.248", "Ge -3.420 -0.293 1.252", "Ge -1.444 3.131 -1.248", "Ge -1.443 3.131 1.252", "Ge -1.447 -3.783 -1.241", "Ge -1.447 -3.783 1.244", "Ge 2.565 3.168 -1.241", "Ge 2.566 3.168 1.244"], "at_the_reference": ["O 0.000 0.000 0.000", "Ge 1.479 1.004 0.011", "Ge -1.259 -0.580 1.134", "Ge 1.294 0.912 -2.405", "Ge -1.003 -2.821 0.245", "Ge -3.046 0.797 0.240", "Ge 3.225 -0.344 1.036", "Ge 1.144 3.187 1.038", "Ge -0.866 -2.634 -2.210", "Ge 1.152 -1.464 -3.042", "Ge -0.889 -0.354 3.536", "Ge -2.850 0.810 -2.218", "Ge -0.831 1.978 -3.049", "Ge 3.110 -2.656 0.205", "Ge 1.097 -3.824 1.037", "Ge -0.893 4.275 0.204", "Ge -2.908 3.116 1.037", "Ge -2.870 -1.498 -3.059"]}, "run_times": ["r²SCAN relaxation of the perfect crystal, in VASP (2 atoms): 169 s on 16 vCPUs (AMD EPYC).", "r²SCAN relaxation of a fault, with single points of it and of the perfect crystal, in VASP (14 atoms): 325 s on 32 vCPUs (AMD EPYC).", "a search of a guest's sites and forms on the learned potential PET-MAD (168 atoms): 172 s on 16 vCPUs (AMD EPYC).", "r²SCAN runs of the wide cell without a guest, in VASP, 2 runs (168 atoms): 667 to 1,621 s each on 32 vCPUs (AMD EPYC).", "r²SCAN relaxation and single point of a guest at one site, in VASP, 4 runs (169 atoms): 4,202 to 13,662 s each on 32 vCPUs (AMD EPYC).", "HSE06 single points on r²SCAN's structures, in VASP, 3 runs (169 atoms): 2,638 to 3,157 s each on 32 vCPUs (AMD EPYC, Intel Xeon).", "PBEsol search for the perfect crystal's volume, in VASP (2 atoms): 15 s on 16 vCPUs (AMD EPYC).", "PBEsol single points on r²SCAN's structures, in VASP, 3 runs (169 atoms): 338 to 428 s each on 32 vCPUs (Intel Xeon)."]}